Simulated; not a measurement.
{"property": "local vibrational modes of a defect", "host": "In₀.₅Ga₀.₅As, with In and Ga in alternate (001) planes (the real alloy is mostly random)", "formula": "InGaAs2", "defect": "Si on a site of In paired with a vacancy of In", "symbol": "Si_In–v_In", "charge": "-2", "space_group_of_the_host": "P-4m2", "series": ["Local modes of Si on a site of In paired with another defect, in In₀.₅Ga₀.₅As, with In and Ga in alternate (001) planes (the real alloy is mostly random)", "Local modes of Si_In–v_In in In₀.₅Ga₀.₅As, with In and Ga in alternate (001) planes (the real alloy is mostly random), by charge", "Local modes of Si_In–v_In(-2) across hosts"], "method": "Every value is calculated by DFT, and not measured, in the plane-wave PAW program VASP 6.6.1, and is in the meta-GGA r²SCAN unless it's under another method's name. The cell has 64 sites, on the lattice of r²SCAN in our DFT code, with a shifted 2×2×2 k-mesh, a cutoff of 500 eV and the PAW files As_GW, Ga_d_GW, In_d and Si. Its charge has a uniform background, and its forces no correction for that. Each run began with a rough one in PBEsol, from neutral atoms, whose mismatch in charge can set off a BRMIX warning there. The form and spin that it starts from were the lowest at this charge in HSE06, in a search of many sites, shapes and spins in our DFT code, on an earlier build, in which this charge is stable for some Fermi levels. That leaves out states whose carrier spreads into the host's bands. Such a search misses a lower form in about 4% of cases. r²SCAN relaxed that start, and moved the light atom (Si#1) by ±0.02 Å along three axes. The other force constants began as the perfect supercell's in r²SCAN, with guessed springs for new bonds. Those that a local mode needs were then calculated, by further moves along it, until at least 95% of it lay along calculated moves. That analysis is by our own code. To compare methods, r²SCAN, the screened hybrid HSE06 and the GGAs PBEsol and RPBE were each set to relax the defect in a cell of 64 sites with one k-point, and to move it there along the highest of those modes, up to three (only the highest of a degenerate set), allowing for a small change in their shape. All keep that one lattice. Each method's own would change its values. There is no dispersion term, spin–orbit coupling, temperature or zero-point expansion of the lattice.", "lab_check": "For modes of heavier atoms, r²SCAN passed a check against 45 measured lines in semiconductors, with none in an oxide. It found no mode for one. Its harmonic values of the rest were 2.0% off on average and 9% at worst, and its changes between defects in one host were 8% off, with the right sign in 269 of the 270 that were over 3%. HSE06 was about 2% off, and PBEsol and RPBE 3 to 4% too low. Over both H and heavier atoms, 45 isotope shifts were 4.6% off. Most of the measured lines were read in abstracts, reviews and tables, and no mode in a gap of the host's bands was among them.", "known_error": "No larger cell was tried in this host. In silicon, a cell of this size with this k-mesh mostly gave wavenumbers up to 3% lower than one of 216 sites, and another structure for H beside Pt or Ag. Harder PAW files at 950 eV changed 115 defects' modes by 0.5% on average and 7% at most. Moving every atom changed three defects' by at most 0.2%. A mode near a band's edge can count as local in one cell and not in another, and one can be missed if it's weakly localised, above all in a gap, or if it lies mostly on a displaced neighbour. Under 1,000 cm⁻¹ HSE06's values, which come from its forces, are now and then rough. ", "definitions": "A local mode here lies outside the perfect crystal's phonon bands (over 1% above their top, or in a gap and 2.5% clear of them), and has at least 30% of its kinetic energy on the light atoms and their neighbours. The defect's other atoms may have modes of their own, which are given apart, and only where they were calculated and lie over 2% above the bands. The point group is that of the atoms within about 3 Å of the defect, to 0.05 Å. Modes that it makes degenerate are given as one, at their mean, since the cell's shape and its k-points can split them, and can lower the point group too. Wavenumbers are harmonic unless they're called anharmonic, and are for each element's commonest isotope. Whether a mode shows in infrared absorption or Raman scattering isn't calculated. A light atom's force constants and own wavenumbers are with every other atom held, along its three principal axes, and aren't lines of a spectrum. Its quartiles are those of the wavenumbers among which its kinetic energy along that axis is shared once all atoms move. Inside the host's bands these are rough, since they rest mostly on the perfect crystal's force constants, and are no sharp lines. A small v is a vacancy.", "notes": ["The perfect host's force constants were partly calculated with the PAW file In_d_GW in place of In_d.", "In the search this charge was not stable in r²SCAN, so it may not occur in equilibrium."], "structure_in_r²SCAN": {"shape": "One Si lies on a 4-fold site of In, with 4 As at 2.40 to 2.44 Å. A 4-fold site of In is empty, 4.11 Å from the Si.", "point_group": "Cs", "atoms_Å": {"Si#1": "0.000 0.000 0.000", "As#2": "-2.076 0.000 -1.200", "As#3": "1.991 0.000 -1.401", "As#4": "0.025 -1.915 1.512", "As#5": "0.025 1.914 1.512"}, "largest_force_left_eV/Å": 0.005}, "electrons_in_r²SCAN": {"net_spin_μB": 0, "least_gap_within_one_spin_at_the_k_point_eV": 1.03, "energies_of_other_net_spins_above_it_unrelaxed_with_64_sites_and_one_k_point_eV": {"2 μB": 1.13}}, "top_of_the_host's_phonon_bands_in_r²SCAN": "267 cm⁻¹, from the force constants of a perfect cell of 216 sites. Those lack the long-range field of the longest longitudinal optical waves, which may lie higher, or in a gap. Without that field a gap among the optical bands can also close, and a mode in it then isn't listed.", "local_modes": [{"r²SCAN_wavenumber_cm⁻¹": 360, "degeneracy": 1, "lies": "35% above the host's phonon bands", "shares_of_its_kinetic_energy": {"Si#1": 0.82, "As#2": 0.1, "As#3": 0.04}, "moves_for_a_longest_of_1": {"Si#1": "0.99 0.00 0.16", "As#2": "-0.19 0.00 -0.10", "As#3": "-0.13 0.00 0.04", "As#4": "-0.06 0.01 -0.02", "As#5": "-0.06 -0.01 -0.02"}, "changes_of_bonds_with_those_moves": {"Si#1–As#2": 1.14, "Si#1–As#3": -0.85, "Si#1–As#5": -0.13, "Si#1–As#4": -0.13}, "direction_of_Si#1's_move": "81° from the c axis", "isotopes_in_r²SCAN": [{"change": "³⁰Si in place of ²⁸Si at Si#1", "wavenumber_cm⁻¹": 350, "shift_cm⁻¹": -10.0}], "by_method_with_64_sites_and_one_k_point_cm⁻¹": {"r²SCAN": 370, "HSE06": 380, "PBEsol": 363, "RPBE": 366}, "methods'_range_as_%_of_their_mean": 4.6}, {"r²SCAN_wavenumber_cm⁻¹": 338, "degeneracy": 1, "lies": "26% above the host's phonon bands", "shares_of_its_kinetic_energy": {"Si#1": 0.83, "As#3": 0.06, "As#5": 0.05, "As#4": 0.04}, "moves_for_a_longest_of_1": {"Si#1": "-0.15 0.01 0.99", "As#2": "-0.04 0.00 -0.06", "As#3": "0.11 0.00 -0.11", "As#4": "0.00 0.08 -0.11", "As#5": "0.00 -0.09 -0.11"}, "changes_of_bonds_with_those_moves": {"Si#1–As#2": 0.43, "Si#1–As#3": 0.85, "Si#1–As#5": -0.75, "Si#1–As#4": -0.74}, "direction_of_Si#1's_move": "9° from the c axis", "isotopes_in_r²SCAN": [{"change": "³⁰Si in place of ²⁸Si at Si#1", "wavenumber_cm⁻¹": 328, "shift_cm⁻¹": -9.5}], "by_method_with_64_sites_and_one_k_point_cm⁻¹": {"r²SCAN": 341, "HSE06": 353, "PBEsol": 336, "RPBE": 343}, "methods'_range_as_%_of_their_mean": 5.2}, {"r²SCAN_wavenumber_cm⁻¹": 335, "degeneracy": 1, "lies": "25% above the host's phonon bands", "shares_of_its_kinetic_energy": {"Si#1": 0.81, "As#4": 0.07, "As#5": 0.07}, "moves_for_a_longest_of_1": {"Si#1": "0.00 1.00 -0.01", "As#2": "0.00 -0.07 0.00", "As#3": "0.00 -0.06 0.00", "As#4": "0.00 -0.16 0.08", "As#5": "0.00 -0.16 -0.08"}, "changes_of_bonds_with_those_moves": {"Si#1–As#5": -0.96, "Si#1–As#4": 0.97}, "direction_of_Si#1's_move": "90° from the c axis", "isotopes_in_r²SCAN": [{"change": "³⁰Si in place of ²⁸Si at Si#1", "wavenumber_cm⁻¹": 326, "shift_cm⁻¹": -9.2}], "by_method_with_64_sites_and_one_k_point_cm⁻¹": {"r²SCAN": 334, "HSE06": 345, "PBEsol": 328, "RPBE": 336}, "methods'_range_as_%_of_their_mean": 5.1}], "light_atoms_in_r²SCAN": [{"atom": "Si#1", "neighbours_Å": {"As#2": 2.398, "As#3": 2.434, "As#5": 2.439, "As#4": 2.439}, "principal_axes": [{"axis": "-0.98 0.00 -0.19", "force_constant_eV/Å²": 11.3, "own_wavenumber_cm⁻¹": 331, "quartiles_cm⁻¹": [360, 360, 360]}, {"axis": "0.19 0.00 -0.98", "force_constant_eV/Å²": 10.0, "own_wavenumber_cm⁻¹": 312, "quartiles_cm⁻¹": [340, 340, 340]}, {"axis": "0.00 1.00 0.00", "force_constant_eV/Å²": 9.76, "own_wavenumber_cm⁻¹": 308, "quartiles_cm⁻¹": [340, 340, 340]}]}], "bonds_by_method_with_64_sites_and_one_k_point_Å": {"mean from Si#1 to As#2, As#3, As#5 and As#4": {"r²SCAN": 2.425, "HSE06": 2.423, "PBEsol": 2.433, "RPBE": 2.426}}, "host_crystal": {"primitive_cell_Å": ["4.1530 0.0000 0.0000", "0.0000 4.1530 0.0000", "0.0000 0.0000 5.9224"], "supercell_matrices": {"64 sites": [[2, -2, 0], [2, 2, 0], [0, 0, 2]]}}, "run_times": ["r²SCAN relaxation, force constants and local modes, in VASP, in the small cell, on a 2×2×2 k-mesh (63 atoms): 3,364 s on 32 vCPUs (AMD EPYC).", "r²SCAN relaxation and displacements, in VASP, in the small cell (63 atoms): 1,453 s on 16 vCPUs (AMD EPYC).", "HSE06 relaxation and displacements, in VASP, in the small cell (63 atoms): 2,815 s on 32 vCPUs (AMD EPYC).", "PBEsol relaxation and displacements, in VASP, in the small cell (63 atoms): 383 s on 16 vCPUs (Intel Xeon).", "RPBE relaxation and displacements, in VASP, in the small cell (63 atoms): 531 s on 16 vCPUs (AMD EPYC).", "r²SCAN single point at another spin, in VASP, in the small cell (63 atoms): 125 s on 32 vCPUs (AMD EPYC)."]}